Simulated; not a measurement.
{"formula": "VW2Al8", "space_group": "C2/m", "property": "plasma frequency and Fermi velocity", "method": {"name": "r²SCAN", "program": "The DFT code and BoltzTraP2 26.3.1", "known_error": "In our tests on 28 metals, its plasma frequencies missed the measured ones by 13% in the median and were mostly too high, most of all in the magnets Fe and FeSn, at 1.7 and 2.6 times the measured."}, "notes": ["BoltzTraP2 interpolated the bands from 2717 irreducible k-points. The sums over the Fermi surface are at 300 K, without spin–orbit coupling. The plasma frequency is Drude's, unscreened. All electrons are taken to have one mean free path λ, which isn't calculated. Correlations that make electrons heavier are left out.", "These are the figures of the magnetic order that is given, and can change much with that order."], "caution": "The crystal's structure or ground state is in some doubt; see the notes after the results.", "values": {"plasma_frequency_eV": 1.72, "rms_fermi_velocity_1e5_m_per_s": 2.16, "resistivity_times_mean_free_path_1e-16_ohm_m2": 39.2, "lowest_plasma_frequency_eV": 1.63, "highest_plasma_frequency_eV": 1.82, "resistivity_times_mean_free_path_along_best_axis_1e-16_ohm_m2": 35.6, "resistivity_times_mean_free_path_along_worst_axis_1e-16_ohm_m2": 41.7, "spin_polarisation_of_current_percent": -70}, "structure": {"cell": {"a": 9.124, "b": 3.654, "c": 9.944, "beta": 101.54}, "sites": [["V", "2a", 0, 0, 0], ["W", "4i", 0.0928, 0, 0.6535], ["Al", "4i", 0.1858, 0, 0.2735], ["Al", "4i", 0.2735, 0, 0.9111], ["Al", "4i", 0.3675, 0, 0.5435], ["Al", "4i", 0.4576, 0, 0.1754]], "relaxed_in": "r²SCAN", "starting_structure": "a guess, made by putting other elements into another crystal's structure, and relaxing or resizing it with learned potentials"}, "ground_state": {"method": "r²SCAN", "program": "dft", "energy_above_hull_meV_per_atom": 19, "magnetic_order": "ferromagnetic"}, "notes_on_the_results": {"notes": ["The plasma frequency is 1.82 eV at 9° from [101], 1.70 along b and 1.63 at 14° from [10−1], with a root mean square of 1.72.", "The resistivity times λ is 35.6 × 10⁻¹⁶ Ω m² at 11° from [101], 40.8 along b and 41.7 at 6° from [10−1], with a harmonic mean of 39.2.", "The mean plasma frequency is 0.66 eV for the majority spin and 1.59 eV for the minority spin, which add in squares. In these sums the two spins have 0.09 and 0.27 states per eV and atom, with root-mean-square velocities of 1.62 and 2.31 × 10⁵ m/s. With one relaxation time, the current's spin polarisation is 70%, in favour of the minority spin.", "The remaining notes are on the crystal's structure and ground state.", "DFT often gives a metal weak moments that the real one lacks, so this one's may not be real."]}, "run_times": {"this_property": ["r²SCAN single point with band energies, 9 runs (11 atoms, 540 k-points, spin-polarised): from 17 s (bands at 148 k-points) to 46 s (bands at 906 k-points) on 16 vCPUs, summing to 4.6 min.", "BoltzTraP2, band interpolation and Boltzmann transport, 4 runs (11 atoms): from 3 s (13 bands, 148 irreducible k-points) to 32 s (13 bands, 2,717 irreducible k-points) on 4 vCPUs, summing to 44 s.", "Together these used 77 vCPU-minutes."]}}